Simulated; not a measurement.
{"subject": "Diffusion of the Rh vacancy along the Σ3 (112)[1-10] symmetric tilt boundary of RhAl (CsCl type)", "series": ["Vacancies, alone or with a guest, diffusing along the Σ3 (112)[1-10] symmetric tilt boundary of RhAl (CsCl type), in which the moving element changes", "Diffusion of the Rh vacancy along grain boundaries of RhAl (CsCl type), in which the boundary changes"], "method": "Plane-wave PAW r²SCAN, at a cutoff of 450 eV, with no spin–orbit coupling, zero-point energy, tunnelling or entropy. The periodic cell has 192 sites and one defect, 9.9 Å from its images. Its size is fixed, as are the atoms at its second boundary, 14.8 Å away. The perfect crystal's cell has 128 sites, and meshes that are about as dense. The perfect crystal's lowest form was also relaxed in r²SCAN in a cell of 432 sites. That changes its lowest energy by -0.10 eV in r²SCAN, and the segregation energies count from there. PBEsol and RPBE take r²SCAN's change. The perfect crystal's barriers are still the smaller cell's. A learned potential proposed the defect's forms and the hops between them, some of several atoms at once, within about 4.5 Å of the boundary. An optimiser of ours then relaxed on r²SCAN's forces the forms that might be lowest, and the forms and saddles of the lowest routes, aiming at 0.03 eV/Å, on 4 k-points and with a Gaussian smearing of 0.25 eV. Those runs had no spin. Hops in which atoms pass from site to site in a ring round the cell, or that take an antisite about half its width from the rest of the defect, were left out. Each relaxed hop was traced from end to end, in steps that move no atom by more than about 1 Å, so a short one may have no points but its ends and its top. No frequencies were calculated. Each energy is a single point on 22 k-points, with a search for lower electronic states, extrapolated from a smearing of 0.15 eV. There the program solves a few k-points and interpolates to the rest, and the search's trials take a coarser mesh. The other methods are such single points on r²SCAN's deciding structures, on 22 k-points, scaled to their own volume of RhAl: PBEsol (360 eV, lengths × 0.9977) and RPBE (360 eV, lengths × 1.0142). Lengths, charges and moments are r²SCAN's. A route is a chain of hops that carries the defect on without end, at least partly along the named direction, and its migration barrier is its highest point over that defect's lowest form. Either element could hop into the vacancy, making antisites near it (up to three in the search's starts), so the defect is any such group that lacks one Rh atom, and it travels whole. Routes that need a second vacancy are left out. The clean boundary has the crystal's composition, and a strongly bound defect may mean that a real one doesn't. Each migration barrier counts from the lowest state in its own cell, so where the boundary binds the mover it can have a higher one than the crystal and still carry more.", "known_errors": "In random cases without a gap, a second search, twice as hard and on another potential, changed the easiest direction's value by 0.03 eV on average (2% of the mean value), and by over 0.1 eV in 4 of 32, and the other direction's by 0.02 eV on average (1% of the mean value), and by over 0.1 eV in 3 of 32. In tests, mostly of metals' grain boundaries, a new search in a cell of about twice the area changed the easiest direction's value by 0.15 eV on average (8% of the mean value), and by over 0.1 eV in 7 of 12, and the other direction's by 0.13 eV on average (6% of the mean value), and by over 0.1 eV in 3 of 11. One ordered boundary or interface at 0 K isn't a real one, which is more disordered and has many routes. ", "lab_check": "Too few measurements could be compared to pass or fail our migration barriers in conducting compounds. The mean error of r²SCAN was 1.56 eV for 3 loosely measured activation energies of guests in films of TiN (205% of their size, with all of ours too high). Such measurements disagree widely, and a film may have open gaps between its grains.", "clean_boundary": {"method": "r²SCAN", "crystal": "CsCl type", "sigma": 3, "disorientation_deg": 60.0, "energy_J_m2": 0.646, "excess_volume_A": 0.18, "work_of_separation_J_m2": 3.93, "roomiest_hole_radius_A": 1.9, "roomiest_hole_radius_in_the_bulk_A": 1.67, "repeat_in_coincidence_cells": 1, "found_by": "A search of 1,212 trials on interatomic potentials, ranked by the learned PET-MAD, varied the grains' slide, the boundary's number of atoms and its repeat, at the crystal's composition. r²SCAN relaxed the lowest candidates, and this is the lowest of those that ended soundly, or the simplest that ties with it."}, "in_the_perfect_crystal": [{"defect": "the Rh vacancy", "searched": {"PET-MAD": {"starts": 131, "forms": 62, "paths": 31}, "r²SCAN": {"forms": 7, "paths": 1}}, "forms": [{"form": "A", "emptiest_Rh_site_before_it_was_emptied": {"neighbours_A": {"Al": [2.58, 2.58, 2.58, 2.58, 2.58, 2.58, 2.58, 2.58], "Rh": [2.98, 2.98, 2.98, 2.98, 2.98, 2.98]}, "next_atom_beyond_those_A": 4.21, "Voronoi_volume_A3": 13.2}, "nearest_atom_to_that_site_now_A": 2.47, "over_the_lowest_form_eV": {"r²SCAN": 0.0}}, {"form": "B", "antisites": ["Al on Rh, 4.9 Å from the empty site"], "element_of_the_empty_site": "Al", "emptiest_Al_site_before_it_was_emptied": {"neighbours_A": {"Rh": [2.58, 2.58, 2.58, 2.58, 2.58, 2.58, 2.58, 2.58], "Al": [2.98, 2.98, 2.98, 2.98, 2.98, 2.98]}, "next_atom_beyond_those_A": 4.21, "Voronoi_volume_A3": 13.2}, "nearest_atom_to_that_site_now_A": 2.58, "over_the_lowest_form_eV": {"r²SCAN": 2.99}}, {"form": "C", "antisites": ["Al on Rh, 3.0 Å from the empty site", "Rh on Al, 2.6 Å from the empty site"], "element_of_the_empty_site": "Rh", "emptiest_Rh_site_before_it_was_emptied": {"neighbours_A": {"Al": [2.58, 2.58, 2.58, 2.58, 2.58, 2.58, 2.58, 2.58], "Rh": [2.98, 2.98, 2.98, 2.98, 2.98, 2.98]}, "next_atom_beyond_those_A": 4.21, "Voronoi_volume_A3": 13.2}, "nearest_atom_to_that_site_now_A": 2.12, "over_the_lowest_form_eV": {"r²SCAN": 3.67}}, {"form": "D", "antisites": ["Al on Rh, 4.2 Å from the empty site", "Rh on Al, 2.6 Å from the empty site"], "element_of_the_empty_site": "Rh", "emptiest_Rh_site_before_it_was_emptied": {"neighbours_A": {"Al": [2.58, 2.58, 2.58, 2.58, 2.58, 2.58, 2.58, 2.58], "Rh": [2.98, 2.98, 2.98, 2.98, 2.98, 2.98]}, "next_atom_beyond_those_A": 4.21, "Voronoi_volume_A3": 13.2}, "nearest_atom_to_that_site_now_A": 2.31, "over_the_lowest_form_eV": {"r²SCAN": 4.35}}, {"form": "E", "antisites": ["Al on Rh, 4.2 Å from the empty site", "Rh on Al, 4.9 Å from the empty site"], "element_of_the_empty_site": "Rh", "emptiest_Rh_site_before_it_was_emptied": {"neighbours_A": {"Al": [2.58, 2.58, 2.58, 2.58, 2.58, 2.58, 2.58, 2.58], "Rh": [2.98, 2.98, 2.98, 2.98, 2.98, 2.98]}, "next_atom_beyond_those_A": 4.21, "Voronoi_volume_A3": 13.2}, "nearest_atom_to_that_site_now_A": 2.37, "over_the_lowest_form_eV": {"r²SCAN": 4.45}}, {"form": "F", "antisites": ["Al on Rh, 5.2 Å from the empty site", "Rh on Al, 4.9 Å from the empty site"], "element_of_the_empty_site": "Rh", "emptiest_Rh_site_before_it_was_emptied": {"neighbours_A": {"Al": [2.58, 2.58, 2.58, 2.58, 2.58, 2.58, 2.58, 2.58], "Rh": [2.98, 2.98, 2.98, 2.98, 2.98, 2.98]}, "next_atom_beyond_those_A": 4.21, "Voronoi_volume_A3": 13.2}, "nearest_atom_to_that_site_now_A": 2.44, "over_the_lowest_form_eV": {"r²SCAN": 4.61}}, {"form": "G", "antisites": ["Al on Rh, 4.2 Å from the empty site", "Rh on Al, 2.6 Å from the empty site"], "element_of_the_empty_site": "Rh", "emptiest_Rh_site_before_it_was_emptied": {"neighbours_A": {"Al": [2.58, 2.58, 2.58, 2.58, 2.58, 2.58, 2.58, 2.58], "Rh": [2.98, 2.98, 2.98, 2.98, 2.98, 2.98]}, "next_atom_beyond_those_A": 4.21, "Voronoi_volume_A3": 13.2}, "nearest_atom_to_that_site_now_A": 2.21, "over_the_lowest_form_eV": {"r²SCAN": 4.9}}], "main_hops": [{"hop": 1, "between_forms": ["A", "A"], "atoms_that_move_A": [["Rh", 3.04]], "Rh_at_the_top": {"neighbours_A": {"Al": [2.32, 2.32, 2.32, 2.32]}, "next_atom_beyond_those_A": 3.32, "Voronoi_volume_A3": 16.8, "Bader_charge_e": -1.71}, "top_over_its_two_ends_eV": {"r²SCAN": [3.64, 3.64]}, "top_over_the_lowest_form_eV": {"r²SCAN": 3.64}}], "lowest_route_in_any_direction": {"hops_in_a_repeat": 1, "repeat_A": 2.98, "highest_hop": 1, "migration_barrier_eV": {"r²SCAN": 3.64, "PBEsol": 3.57, "RPBE": 3.2}}}], "at_the_boundary": [{"defect": "the Rh vacancy", "searched": {"PET-MAD": {"starts": 789, "forms": 254, "paths": 282}, "r²SCAN": {"forms": 8, "paths": 3, "further_tops_looked_at": 2}}, "forms": [{"form": "A", "emptiest_Rh_site_before_it_was_emptied": {"height_A": 1.37, "neighbours_A": {"Al": [2.5, 2.53, 2.53, 2.56, 2.6, 2.66, 2.66], "Rh": [2.75, 2.95, 2.95, 2.97, 3.03, 3.03]}, "next_atom_beyond_those_A": 3.73, "Voronoi_volume_A3": 13.7}, "nearest_atom_to_that_site_now_A": 2.39, "over_the_lowest_form_eV": {"r²SCAN": 0.0}}, {"form": "B", "emptiest_Rh_site_before_it_was_emptied": {"height_A": 2.51, "neighbours_A": {"Al": [2.56, 2.56, 2.57, 2.57, 2.59, 2.59, 2.59, 2.65], "Rh": [2.95, 2.95, 2.98, 2.98, 3.0, 3.05]}, "next_atom_beyond_those_A": 4.19, "Voronoi_volume_A3": 13.3}, "nearest_atom_to_that_site_now_A": 2.43, "over_the_lowest_form_eV": {"r²SCAN": 0.32}}, {"form": "C", "emptiest_Rh_site_before_it_was_emptied": {"height_A": 3.78, "neighbours_A": {"Al": [2.55, 2.56, 2.56, 2.57, 2.57, 2.59, 2.62, 2.62], "Rh": [2.96, 2.96, 2.96, 2.97, 2.98, 2.98]}, "next_atom_beyond_those_A": 4.18, "Voronoi_volume_A3": 13.2}, "nearest_atom_to_that_site_now_A": 2.44, "over_the_lowest_form_eV": {"r²SCAN": 0.43}}, {"form": "D", "emptiest_Rh_site_before_it_was_emptied": {"height_A": 0.0, "neighbours_A": {"Al": [2.57, 2.59, 2.62, 2.62, 2.64, 2.64, 2.64, 2.64], "Rh": [3.03, 3.03, 3.03, 3.03, 3.05, 3.05]}, "next_atom_beyond_those_A": 4.21, "Voronoi_volume_A3": 14.0}, "nearest_atom_to_that_site_now_A": 2.46, "over_the_lowest_form_eV": {"r²SCAN": 0.99}}, {"form": "E", "emptiest_Rh_site_before_it_was_emptied": {"height_A": 1.37, "neighbours_A": {"Al": [2.5, 2.53, 2.53, 2.56, 2.6, 2.66, 2.66], "Rh": [2.75, 2.95, 2.95, 2.97, 3.03, 3.03]}, "next_atom_beyond_those_A": 3.73, "Voronoi_volume_A3": 13.7}, "nearest_atom_to_that_site_now_A": 1.8, "host_atoms_well_off_their_sites": 2, "over_the_lowest_form_eV": {"r²SCAN": 1.43}}, {"form": "F", "antisites": ["Al on Rh, 2.5 Å from the empty site"], "element_of_the_empty_site": "Al", "emptiest_Al_site_before_it_was_emptied": {"height_A": 3.73, "neighbours_A": {"Rh": [2.5, 2.57, 2.59, 2.59, 2.59, 2.59, 2.59, 2.59], "Al": [2.96, 2.97, 2.97, 2.99, 2.99, 3.0]}, "next_atom_beyond_those_A": 4.16, "Voronoi_volume_A3": 13.2}, "nearest_atom_to_that_site_now_A": 2.12, "over_the_lowest_form_eV": {"r²SCAN": 1.66}}, {"form": "G", "antisites": ["Al on Rh, 3.7 Å from the empty site"], "element_of_the_empty_site": "Al", "emptiest_Al_site_before_it_was_emptied": {"height_A": 1.34, "neighbours_A": {"Rh": [2.56, 2.56, 2.56, 2.57, 2.6, 2.64, 2.64], "Al": [2.68, 2.93, 2.93, 2.96, 3.03, 3.03]}, "next_atom_beyond_those_A": 3.73, "Voronoi_volume_A3": 13.7}, "nearest_atom_to_that_site_now_A": 2.24, "over_the_lowest_form_eV": {"r²SCAN": 1.96}}, {"form": "H", "antisites": ["Al on Rh, 4.9 Å from the empty site"], "element_of_the_empty_site": "Al", "emptiest_Al_site_before_it_was_emptied": {"height_A": 1.34, "neighbours_A": {"Rh": [2.56, 2.56, 2.56, 2.57, 2.6, 2.64, 2.64], "Al": [2.68, 2.93, 2.93, 2.96, 3.03, 3.03]}, "next_atom_beyond_those_A": 3.73, "Voronoi_volume_A3": 13.7}, "nearest_atom_to_that_site_now_A": 2.37, "over_the_lowest_form_eV": {"r²SCAN": 1.98}}], "main_hops": [{"hop": 1, "between_forms": ["A", "B"], "atoms_that_move_A": [["Rh", 3.0]], "Rh_at_the_top": {"height_A": 1.77, "neighbours_A": {"Al": [2.33, 2.35, 2.37, 2.39]}, "next_atom_beyond_those_A": 3.2, "Voronoi_volume_A3": 17.3, "Bader_charge_e": -1.65}, "top_over_its_two_ends_eV": {"r²SCAN": [2.97, 2.65]}, "top_over_the_lowest_form_eV": {"r²SCAN": 2.97}}, {"hop": 2, "between_forms": ["A", "D"], "atoms_that_move_A": [["Rh", 3.08]], "Rh_at_the_top": {"height_A": 0.72, "neighbours_A": {"Al": [2.29, 2.32, 2.47, 2.61], "Rh": [2.66]}, "next_atom_beyond_those_A": 3.19, "Voronoi_volume_A3": 17.3, "Bader_charge_e": -1.76}, "top_over_its_two_ends_eV": {"r²SCAN": [3.08, 2.09]}, "top_over_the_lowest_form_eV": {"r²SCAN": 3.08}}, {"hop": 3, "between_forms": ["B", "D"], "atoms_that_move_A": [["Rh", 3.06]], "Rh_at_the_top": {"height_A": 1.23, "neighbours_A": {"Al": [2.36, 2.36, 2.36, 2.36]}, "next_atom_beyond_those_A": 3.24, "Voronoi_volume_A3": 17.3, "Bader_charge_e": -1.88}, "top_over_its_two_ends_eV": {"r²SCAN": [3.31, 2.65]}, "top_over_the_lowest_form_eV": {"r²SCAN": 3.64}}], "lowest_route_along_[1-10]": {"hops_in_a_repeat": 2, "repeat_A": {"[1-10]": 4.21, "[11-1]": 0.0}, "highest_hop": 1, "migration_barrier_eV": {"r²SCAN": 2.97, "PBEsol": 2.92, "RPBE": 2.58}}, "lowest_route_along_[11-1]": {"hops_in_a_repeat": 3, "repeat_A": {"[1-10]": 4.21, "[11-1]": 5.16}, "highest_hop": 3, "migration_barrier_eV": {"r²SCAN": 3.64, "PBEsol": 3.55, "RPBE": 3.17}}}], "result": {"in the perfect crystal": {"migration_barrier_eV": {"r²SCAN": 3.64, "PBEsol": 3.57, "RPBE": 3.2}}, "along [1-10]": {"migration_barrier_eV": {"r²SCAN": 2.97, "PBEsol": 2.92, "RPBE": 2.58}}, "along [11-1]": {"migration_barrier_eV": {"r²SCAN": 3.64, "PBEsol": 3.55, "RPBE": 3.17}}, "segregation_energy_eV_negative_if_bound": {"r²SCAN": -0.08, "PBEsol": -0.03, "RPBE": -0.02}, "easiest_top_over_the_lowest_state_in_the_perfect_crystal_eV": {"r²SCAN": 2.9, "PBEsol": 2.88, "RPBE": 2.56}, "easiest_direction_less_the_perfect_crystal_eV": {"r²SCAN": -0.66, "PBEsol": -0.66, "RPBE": -0.61}, "agreement": "The methods agree on the sign. In r²SCAN, PBEsol and RPBE the migration barrier is lower along the boundary. They span 0.05 eV, or 8% of the largest.", "with_the_segregation_energy_counted": {"about": "That difference plus the segregation energy is the change in the activation energy of the flux that this defect carries, while it's dilute and in equilibrium with the perfect crystal. A strongly bound one soon fills its sites, and then gains less. Another defect may carry more.", "easiest_direction_less_the_perfect_crystal_eV": {"r²SCAN": -0.74, "PBEsol": -0.69, "RPBE": -0.64}, "agreement": "The methods agree on the sign. In r²SCAN, PBEsol and RPBE that flux has a lower activation energy along the boundary. They span 0.10 eV, or 14% of the largest."}, "log10_rates": {"about": "The common logarithm of (kT/h) exp(−E/kT), per second, with that migration barrier as E. The prefactor is assumed, and entropies and correlation are left out, so it may be off by a few powers of ten. It's for a defect that is already there.", "at_100_C": {"easiest direction": {"r²SCAN": -27.2, "PBEsol": -26.5, "RPBE": -22.0, "spread": 5.2}, "perfect crystal": {"r²SCAN": -36.3, "PBEsol": -35.3, "RPBE": -30.3, "spread": 6.0}}, "at_400_C": {"easiest direction": {"r²SCAN": -9.1, "PBEsol": -8.7, "RPBE": -6.2, "spread": 2.9}, "perfect crystal": {"r²SCAN": -14.1, "PBEsol": -13.6, "RPBE": -10.8, "spread": 3.3}}}}, "structures": {"of": "the Rh vacancy, at the boundary, relaxed in r²SCAN", "cell_A": [[8.4246, 5.159, 0.0], [-8.4246, 5.159, 0.0], [0.0, 0.0, 29.5467]], "boundary_at_z_A": 14.77, "symbols": "Al Al Al Al Al Al Al Al Al Al Al Al Rh Rh Rh Rh Rh Rh Rh Rh Rh Rh Rh Rh Al Al Al Al Al Al Al Al Al Al Al Al Al Al Al Al Al Al Al Al Al Al Al Al Al Al Al Al Al Al Al Al Al Al Al Al Al Al Al Al Al Al Al Al Al Al Al Al Al Al Al Al Al Al Al Al Al Al Al Al Al Al Al Al Al Al Al Al Al Al Al Al Al Al Al Al Al Al Al Al Al Al Al Al Rh Rh Rh Rh Rh Rh Rh Rh Rh Rh Rh Rh Rh Rh Rh Rh Rh Rh Rh Rh Rh Rh Rh Rh Rh Rh Rh Rh Rh Rh Rh Rh Rh Rh Rh Rh Rh Rh Rh Rh Rh Rh Rh Rh Rh Rh Rh Rh Rh Rh Rh Rh Rh Rh Rh Rh Rh Rh Rh Rh Rh Rh Rh Rh Rh Rh Rh Rh Rh Rh Rh Rh Rh Rh Rh Rh Rh Rh Rh Rh Rh Rh Rh", "lowest_form_A": [[-2.11, 5.2, 0.0], [-4.21, 6.93, 1.34], [-4.21, 6.93, 28.21], [2.11, 0.04, 0.0], [0.0, 1.77, 1.34], [0.0, 1.77, 28.21], [2.11, 5.2, 0.0], [0.0, 6.93, 1.34], [0.0, 6.93, 28.21], [6.32, 5.2, 0.0], [4.21, 6.93, 1.34], [4.21, 6.93, 28.21], [-2.11, 7.79, 0.0], [-4.21, 9.49, 1.37], [-4.21, 9.49, 28.17], [2.11, 2.63, 0.0], [0.0, 4.33, 1.37], [0.0, 4.33, 28.17], [2.11, 7.79, 0.0], [0.0, 9.49, 1.37], [0.0, 9.49, 28.17], [6.32, 7.79, 0.0], [4.21, 9.49, 1.37], [4.21, 9.49, 28.17], [-2.1, 8.62, 2.48], [-4.21, 5.17, 3.73], [-2.1, 6.88, 4.95], [-4.21, 8.6, 6.18], [-2.11, 5.14, 7.4], [-4.21, 6.85, 8.62], [-2.11, 8.57, 9.84], [-4.2, 10.28, 11.06], [-2.16, 6.81, 12.34], [-4.2, 8.44, 13.45], [-2.1, 10.29, 14.77], [-4.2, 8.56, 16.09], [-2.11, 6.88, 17.22], [-4.21, 10.33, 18.49], [-2.1, 8.62, 19.71], [-4.21, 6.89, 20.93], [-2.1, 5.18, 22.15], [-4.21, 8.62, 23.36], [-2.1, 6.9, 24.6], [-4.21, 5.18, 25.82], [-2.1, 8.62, 27.06], [2.11, 3.46, 2.48], [0.0, 0.01, 3.73], [2.11, 1.72, 4.95], [0.0, 3.43, 6.18], [2.12, -0.02, 7.4], [0.02, 1.69, 8.61], [2.12, 3.41, 9.84], [0.01, 5.11, 11.05], [2.18, 1.65, 12.34], [0.0, 3.37, 13.42], [2.12, 5.13, 14.77], [-0.0, 3.43, 16.1], [2.12, 1.72, 17.22], [0.01, 5.17, 18.49], [2.11, 3.46, 19.71], [0.01, 1.73, 20.94], [2.11, 0.02, 22.15], [0.0, 3.46, 23.36], [2.11, 1.74, 24.6], [0.0, 0.02, 25.82], [2.11, 3.46, 27.06], [2.11, 8.62, 2.48], [0.0, 5.17, 3.73], [2.11, 6.88, 4.95], [0.0, 8.59, 6.18], [2.11, 5.14, 7.39], [-0.0, 6.85, 8.61], [2.11, 8.57, 9.84], [0.0, 10.27, 11.05], [2.11, 6.84, 12.29], [0.01, 8.53, 13.42], [2.14, 10.3, 14.74], [0.02, 8.59, 16.1], [2.12, 6.88, 17.25], [0.01, 10.33, 18.49], [2.11, 8.62, 19.7], [0.0, 6.89, 20.94], [2.11, 5.18, 22.15], [0.0, 8.62, 23.36], [2.11, 6.9, 24.6], [0.0, 5.18, 25.82], [2.11, 8.62, 27.06], [6.32, 8.62, 2.48], [4.21, 5.17, 3.73], [6.32, 6.88, 4.95], [4.22, 8.6, 6.19], [6.32, 5.14, 7.39], [4.22, 6.86, 8.61], [6.33, 8.57, 9.84], [4.22, 10.32, 11.16], [6.33, 6.84, 12.29], [4.22, 8.56, 13.41], [6.3, 10.3, 14.74], [4.22, 8.58, 16.08], [6.32, 6.88, 17.25], [4.22, 10.34, 18.45], [6.32, 8.62, 19.7], [4.22, 6.9, 20.94], [6.32, 5.18, 22.15], [4.22, 8.62, 23.36], [6.32, 6.9, 24.6], [4.21, 5.18, 25.82], [6.32, 8.62, 27.06], [-2.1, 6.05, 2.51], [-4.21, 7.74, 3.78], [-2.1, 9.46, 4.96], [-4.21, 6.01, 6.18], [-2.1, 7.72, 7.4], [-4.21, 9.45, 8.6], [-2.12, 5.98, 9.84], [-4.2, 7.71, 11.02], [-2.11, 9.4, 12.28], [-2.05, 7.72, 14.78], [-4.2, 5.98, 16.06], [-2.1, 9.45, 17.28], [-4.2, 7.76, 18.53], [-2.1, 6.03, 19.71], [-4.21, 9.48, 20.94], [-2.1, 7.76, 22.15], [-4.21, 6.03, 23.36], [-2.1, 9.48, 24.59], [-4.21, 7.76, 25.77], [-2.1, 6.06, 27.03], [2.11, 0.89, 2.51], [0.0, 2.58, 3.78], [2.11, 4.3, 4.96], [0.01, 0.85, 6.18], [2.11, 2.56, 7.4], [0.01, 4.28, 8.6], [2.13, 0.82, 9.84], [0.03, 2.53, 11.0], [2.12, 4.24, 12.28], [0.02, 0.82, 13.4], [2.07, 2.56, 14.78], [-0.0, 0.87, 16.14], [2.11, 4.29, 17.28], [0.0, 2.6, 18.54], [2.12, 0.87, 19.71], [0.0, 4.32, 20.94], [2.11, 2.6, 22.15], [0.0, 0.88, 23.36], [2.11, 4.32, 24.59], [0.0, 2.6, 25.77], [2.11, 0.9, 27.03], [2.11, 6.05, 2.51], [0.0, 7.74, 3.78], [2.11, 9.46, 4.96], [0.0, 6.01, 6.18], [2.11, 7.72, 7.4], [0.0, 9.44, 8.6], [2.11, 5.99, 9.83], [-0.02, 7.69, 11.0], [2.11, 9.4, 12.26], [-0.0, 5.97, 13.4], [2.13, 7.7, 14.76], [0.02, 6.03, 16.14], [2.12, 9.46, 17.26], [0.01, 7.75, 18.54], [2.11, 6.03, 19.72], [0.01, 9.48, 20.94], [2.11, 7.76, 22.15], [0.0, 6.03, 23.36], [2.11, 9.48, 24.58], [0.0, 7.76, 25.77], [2.11, 6.06, 27.03], [6.32, 6.05, 2.51], [4.21, 7.75, 3.78], [6.32, 9.46, 4.96], [4.22, 6.01, 6.18], [6.33, 7.72, 7.4], [4.22, 9.44, 8.61], [6.32, 5.99, 9.83], [4.22, 7.71, 11.0], [6.33, 9.4, 12.26], [4.22, 5.97, 13.41], [6.31, 7.7, 14.76], [4.22, 6.01, 16.14], [6.32, 9.46, 17.26], [4.22, 7.76, 18.54], [6.32, 6.03, 19.72], [4.22, 9.48, 20.93], [6.32, 7.76, 22.15], [4.22, 6.04, 23.37], [6.32, 9.48, 24.58], [4.21, 7.76, 25.77], [6.32, 6.06, 27.03]], "top_of_the_easiest_route_A": [[-2.11, 5.2, 0.0], [-4.21, 6.93, 1.34], [-4.21, 6.93, 28.21], [2.11, 0.04, 0.0], [0.0, 1.77, 1.34], [0.0, 1.77, 28.21], [2.11, 5.2, 0.0], [0.0, 6.93, 1.34], [0.0, 6.93, 28.21], [6.32, 5.2, 0.0], [4.21, 6.93, 1.34], [4.21, 6.93, 28.21], [-2.11, 7.79, 0.0], [-4.21, 9.49, 1.37], [-4.21, 9.49, 28.17], [2.11, 2.63, 0.0], [0.0, 4.33, 1.37], [0.0, 4.33, 28.17], [2.11, 7.79, 0.0], [0.0, 9.49, 1.37], [0.0, 9.49, 28.17], [6.32, 7.79, 0.0], [4.21, 9.49, 1.37], [4.21, 9.49, 28.17], [-2.1, 8.62, 2.48], [-4.21, 5.17, 3.73], [-2.1, 6.88, 4.95], [-4.2, 8.6, 6.17], [-2.1, 5.14, 7.39], [-4.21, 6.86, 8.59], [-2.1, 8.57, 9.84], [-4.18, 10.27, 11.04], [-2.14, 6.81, 12.32], [-4.21, 8.35, 13.45], [-2.08, 10.27, 14.77], [-4.2, 8.57, 16.08], [-2.12, 6.87, 17.22], [-4.21, 10.32, 18.5], [-2.11, 8.6, 19.71], [-4.21, 6.89, 20.94], [-2.11, 5.17, 22.16], [-4.21, 8.62, 23.37], [-2.11, 6.89, 24.6], [-4.21, 5.18, 25.82], [-2.11, 8.62, 27.07], [2.11, 3.46, 2.48], [0.0, 0.01, 3.73], [2.11, 1.72, 4.94], [0.01, 3.44, 6.18], [2.11, -0.01, 7.39], [0.02, 1.69, 8.6], [2.12, 3.43, 9.82], [-0.0, 5.12, 11.05], [2.04, 1.81, 12.23], [-0.01, 3.43, 13.42], [2.1, 5.13, 14.77], [0.01, 3.43, 16.12], [2.12, 1.72, 17.25], [0.0, 5.16, 18.5], [2.11, 3.45, 19.72], [0.0, 1.73, 20.95], [2.11, 0.01, 22.16], [-0.0, 3.46, 23.37], [2.11, 1.73, 24.6], [0.0, 0.02, 25.82], [2.11, 3.46, 27.07], [2.11, 8.62, 2.48], [0.0, 5.17, 3.73], [2.11, 6.88, 4.95], [0.01, 8.6, 6.18], [2.12, 5.16, 7.39], [0.02, 6.86, 8.6], [2.11, 8.6, 9.91], [0.07, 10.24, 11.08], [2.13, 6.94, 12.3], [0.12, 8.59, 13.38], [1.93, 10.31, 15.0], [-0.0, 8.57, 16.11], [2.12, 6.87, 17.26], [-0.01, 10.32, 18.53], [2.1, 8.6, 19.74], [-0.0, 6.88, 20.95], [2.11, 5.17, 22.16], [-0.0, 8.62, 23.37], [2.11, 6.89, 24.6], [0.0, 5.18, 25.82], [2.11, 8.62, 27.07], [6.32, 8.62, 2.48], [4.22, 5.17, 3.73], [6.32, 6.88, 4.94], [4.22, 8.59, 6.17], [6.34, 5.14, 7.39], [4.22, 6.85, 8.62], [6.33, 8.57, 9.82], [4.28, 10.3, 10.92], [6.36, 6.79, 12.3], [4.37, 8.24, 13.51], [6.31, 10.3, 14.74], [4.22, 8.58, 16.13], [6.29, 6.88, 17.29], [4.22, 10.34, 18.46], [6.32, 8.62, 19.72], [4.21, 6.89, 20.95], [6.32, 5.17, 22.16], [4.21, 8.62, 23.37], [6.32, 6.89, 24.6], [4.21, 5.18, 25.82], [6.32, 8.62, 27.07], [-2.1, 6.05, 2.51], [-4.21, 7.75, 3.77], [-2.1, 9.46, 4.96], [-4.21, 6.01, 6.17], [-2.1, 7.73, 7.39], [-4.2, 9.45, 8.59], [-2.1, 5.98, 9.8], [-4.2, 7.7, 11.02], [-2.08, 9.37, 12.27], [-2.04, 7.7, 14.77], [-4.22, 5.98, 16.02], [-2.11, 9.44, 17.29], [-4.22, 7.74, 18.52], [-2.11, 6.03, 19.71], [-4.21, 9.47, 20.95], [-2.11, 7.75, 22.16], [-4.21, 6.03, 23.37], [-2.11, 9.48, 24.59], [-4.21, 7.76, 25.77], [-2.11, 6.06, 27.04], [2.11, 0.89, 2.51], [0.0, 2.59, 3.78], [2.11, 4.31, 4.95], [0.01, 0.85, 6.18], [2.12, 2.58, 7.37], [0.01, 4.29, 8.6], [2.12, 0.84, 9.82], [-0.0, 2.55, 10.98], [2.12, 4.28, 12.26], [0.05, 0.83, 13.4], [2.06, 2.56, 14.77], [-0.04, 0.87, 16.2], [2.12, 4.28, 17.28], [-0.0, 2.6, 18.56], [2.11, 0.87, 19.73], [-0.0, 4.32, 20.95], [2.11, 2.59, 22.16], [-0.0, 0.87, 23.37], [2.11, 4.32, 24.59], [-0.0, 2.6, 25.77], [2.11, 0.9, 27.04], [2.11, 6.05, 2.51], [0.0, 7.75, 3.78], [2.11, 9.46, 4.96], [0.0, 6.01, 6.18], [2.12, 7.72, 7.39], [0.02, 9.44, 8.61], [2.12, 6.01, 9.83], [-0.0, 7.69, 10.99], [3.16, 10.17, 13.0], [0.01, 6.02, 13.38], [2.14, 7.72, 14.8], [0.02, 6.02, 16.15], [2.1, 9.44, 17.33], [0.0, 7.74, 18.55], [2.11, 6.02, 19.73], [-0.0, 9.47, 20.96], [2.1, 7.75, 22.17], [-0.0, 6.03, 23.37], [2.1, 9.48, 24.59], [-0.0, 7.76, 25.77], [2.11, 6.06, 27.04], [6.32, 6.05, 2.51], [4.22, 7.75, 3.77], [6.32, 9.46, 4.96], [4.22, 6.02, 6.17], [6.33, 7.72, 7.39], [4.21, 9.42, 8.58], [6.35, 5.98, 9.82], [4.23, 7.72, 11.02], [6.29, 9.41, 12.28], [4.23, 5.85, 13.4], [6.39, 7.69, 14.82], [4.22, 6.02, 16.15], [6.32, 9.45, 17.27], [4.21, 7.76, 18.56], [6.31, 6.03, 19.74], [4.21, 9.48, 20.94], [6.32, 7.75, 22.16], [4.21, 6.03, 23.37], [6.32, 9.48, 24.59], [4.21, 7.76, 25.77], [6.32, 6.06, 27.04]]}, "run_times": ["search for forms and paths on the learned potential PET-MAD (191 atoms): 8,933 s on 16 vCPUs (AMD EPYC).", "r²SCAN relaxations of forms, paths and saddles in the DFT code, 14 runs (127 to 191 atoms): 316 to 1,344 s each on 8 vCPUs (AMD EPYC, Intel Xeon).", "search for forms and paths on the learned potential PET-MAD, 5 runs (127 to 191 atoms): 6 to 1,394 s each on 8 vCPUs (AMD EPYC, Intel Xeon).", "r²SCAN single point, with a search for lower electronic states, in the DFT code, 13 runs (128 to 192 atoms): 207 to 1,945 s each on 16 vCPUs (AMD EPYC, AMD EPYC 9755, AMD EPYC 9R45, Intel Xeon, Intel Xeon 6975P-C).", "PBEsol stresses of the perfect crystal, for its lattice, in the DFT code (2 atoms): 10 s on 16 vCPUs (AMD EPYC).", "PBEsol single point, with a search for lower electronic states, in the DFT code, 3 runs (191 atoms): 23 to 28 s each on one H100.", "RPBE stresses of the perfect crystal, for its lattice, in the DFT code (2 atoms): 8 s on 16 vCPUs (AMD EPYC).", "RPBE single point, with a search for lower electronic states, in the DFT code, 3 runs (191 atoms): 23 to 25 s each on one H100.", "PBEsol single point, with a search for lower electronic states, in the DFT code, 2 runs (128 to 192 atoms): 87 to 437 s each on 16 vCPUs (AMD EPYC).", "RPBE single point, with a search for lower electronic states, in the DFT code, 2 runs (128 to 192 atoms): 80 to 378 s each on 16 vCPUs (AMD EPYC).", "r²SCAN single point, with a search for lower electronic states, in the DFT code, 8 runs (127 atoms): 27 to 39 s each on one H200.", "PBEsol single point, with a search for lower electronic states, in the DFT code, 2 runs (127 atoms): 15 to 18 s each on one H200.", "RPBE single point, with a search for lower electronic states, in the DFT code, 2 runs (127 atoms): 17 to 20 s each on one H200.", "r²SCAN relaxation (127 atoms): 121 s on 8 vCPUs (AMD EPYC).", "r²SCAN single point, with a search for lower electronic states, in the DFT code, 3 runs (127 to 432 atoms): 35 to 129 s each on one H100.", "r²SCAN relaxation (431 atoms): 15 s on one H100."]}